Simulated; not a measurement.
{"subject": "a clean grain boundary", "material": "TiN (rock salt)", "boundary": "Σ25 (430)[001] symmetric tilt boundary", "method": "Plane-wave PAW DFT in our DFT code, at 0 K, without vibrations or spin–orbit coupling. The cell is a periodic bicrystal of 116 atoms, with two equivalent boundaries about 13 Å apart. r²SCAN relaxed its atoms (to 0.01 eV/Å, from a shaken start in place of the program's test for saddles) and its third vector, with the other two held at r²SCAN's bulk lattice. The boundary's energy is the bicrystal's excess over the perfect crystal, on the same k-points in the plane. The work of separation is the energy to part one boundary into two faces in the same repeat, so it has no plastic work and no larger reconstruction. The faces are as the cut leaves them, and may keep part of the boundary. They may also be rough, or rebuild within that repeat as they relax. r²SCAN relaxed the faces on a coarser mesh, and their energy is on the bicrystal's. The values in PBEsol and RPBE are single points on r²SCAN's structures, scaled evenly to each method's own bulk volume. The bicrystal's mesh has 72 k-points, a Gaussian smearing of 0.15 eV is extrapolated to none, and the smooth cutoff's middle is 510 eV in r²SCAN, 480 eV in PBEsol and 480 eV in RPBE. The search for lower electronic states was on for these energies.", "search": "Potentials only proposed the structures. 501 trials, many with annealing, varied the grains' slide and the boundary's number of atoms, in repeats of up to 2 coincidence cells, at the crystal's own composition. Most ran on the learned potential NEP89, and the learned potential PET-MAD ranked the best. The first two searches, which were independent, ended on the same energy. r²SCAN relaxed 5 candidates, and this is the lowest that ended soundly, or the simplest within 0.003 J/m² plus 0.7% of it. The cut is the weakest that the potential found in 743 trials, in the boundary's own repeat and a larger one. It tried flat and wavy cuts, and others from annealing which side each atom goes to, on a fitted count of broken bonds.", "lab_check": "Our energies of conducting compounds' boundaries have no lab check, as we found no usable measurement.", "our_tests": "These are of samples from all our crystals. Of 62 boundaries searched again, about three times as long and from other seeds, 4 fell by 3 to 5% in energy and no other by over 1%. In 30, grains 1.7 times as thick changed the energy by 1.3% on average (at most 6.5%), and the excess volume by 0.03 Å (10% of its mean). Relaxing 13 again, with no symmetry and the program's own tolerances and test for saddles, left 12 within 0.5%, while one grain of the other transformed. On six, VASP's r²SCAN was within 3% of our DFT code's in the work of separation, and in the energy within 4%, or 0.003 J/m² for a twin of 0.02.", "doubts": ["Its work of separation is an upper bound, as a larger repeat or a further search may find a weaker cut."], "geometry": {"relation": "The upper grain is the lower one turned by 180° about the boundary's normal.", "disorientation_deg": 16.3, "lower_grain's_directions": {"x": "[001]", "y": "[3-40]"}, "r²SCAN_lattice_constants_A": [4.232, 4.232, 4.232], "in_series": ["symmetric tilt about [001], at 73.7° (the tilt angle, which is 0° on (100))"]}, "boundary_energy_J_m2": {"r²SCAN": 1.936, "PBEsol": 1.996, "RPBE": 1.648}, "work_of_separation_J_m2": {"r²SCAN": 2.34, "PBEsol": 2.36, "RPBE": 1.42}, "agreement": "The methods agree on the sign of the boundary's energy, and span 18% of r²SCAN's value. The methods agree on the sign of the work of separation, and span 40% of r²SCAN's value.", "r²SCAN_plain_faces": {"about": "r²SCAN relaxed the perfect crystal's slab, 14 Å thick or more and in its smallest repeat, at the flat cut on this plane that the potential found weakest. Where the grains' planes differ, it's the mean of their two slabs. They weren't rebuilt, and here lie well above the faces that the boundary's own cut leaves. The work to those faces is the work of that cleaving less the boundary's energy.", "work_of_cleaving_the_perfect_crystal_J_m2": 5.32, "work_of_separation_to_those_faces_J_m2": 3.39}, "r²SCAN_form": {"about": "A bond joins unlike atoms within 2.64 Å, so any between like atoms go uncounted. An atom is disturbed if its nearest shells, of twelve or more atoms, lie, as a root mean square, over a tenth of the shortest bond from their places in either grain. A hole's radius is the distance from its middle to the nearest nucleus. Counts are for one boundary.", "excess_volume_A3_per_A2": 0.36, "repeat_in_coincidence_cells": 1, "repeat's_area_A2": 44.8, "the_boundary's_plane_is": "no mirror or glide plane", "disturbed_atoms_per_nm2": 46.9, "net_bonds_missing_per_nm2": 8.9, "bonds_cut_in_separation_per_nm2": 22.3, "shortest_distances_A": {"bicrystal": {"N–N": 2.65, "N–Ti": 1.94, "Ti–Ti": 2.74}, "bulk": {"N–N": 2.99, "N–Ti": 2.12, "Ti–Ti": 2.99}}, "roomiest_hole's_radius_A": {"bicrystal": 2.14, "bulk": 1.83}}, "r²SCAN_sites": {"about": "The 12 most disturbed of the boundary's unlike sites, and then the bulk's.", "columns": ["element", "height_over_the_boundary_A", "in_each_repeat", "bonds", "shortest_bond_A", "mean_bond_A", "voronoi_volume_A3", "bader_charge_e"], "rows": [["Ti", 1.07, 1, 5, 1.94, 2.04, 10.4, 1.67], ["Ti", -1.67, 1, 5, 1.97, 2.06, 10.4, 1.61], ["N", 1.01, 1, 5, 1.94, 2.04, 10.3, -1.68], ["N", -1.63, 1, 5, 1.98, 2.05, 10.2, -1.68], ["Ti", -0.63, 1, 5, 2.04, 2.18, 12.3, 1.71], ["N", -0.52, 1, 5, 2.07, 2.14, 12.1, -1.81], ["Ti", 2.12, 1, 5, 1.94, 2.06, 10.4, 1.83], ["Ti", -2.22, 1, 6, 1.98, 2.18, 10.2, 1.86], ["N", 2.01, 1, 5, 1.94, 2.08, 11.0, -1.76], ["N", -0.32, 1, 6, 2.04, 2.08, 9.0, -1.81], ["Ti", -0.31, 1, 6, 1.98, 2.07, 8.9, 1.87], ["Ti", 1.08, 1, 6, 2.11, 2.2, 10.7, 1.82], ["Ti", "bulk", null, 6, 2.12, 2.12, 9.5, 1.83], ["N", "bulk", null, 6, 2.12, 2.12, 9.5, -1.83]]}, "r²SCAN_other_forms": [{"repeat_in_coincidence_cells": 2, "boundary_energy_J_m2": 1.961, "excess_volume_A3_per_A2": 0.33}, {"repeat_in_coincidence_cells": 2, "boundary_energy_J_m2": 2.092, "excess_volume_A3_per_A2": 0.44}], "r²SCAN_structure": {"about": "The relaxed bicrystal, in Cartesian Å. One boundary lies at z = 12.63, and the other at about 0.", "cell": [[4.232, 0.0, 0.0], [2.116, 10.58, 0.0], [0.0, 0.0, 25.267]], "atoms": ["N 4.23 5.30 1.01", "Ti 2.12 5.30 1.07", "Ti 4.23 0.74 1.08", "Ti 2.12 8.26 1.16", "N 4.23 8.24 1.17", "N 2.12 0.69 1.23", "N 2.12 3.60 2.01", "Ti 4.23 3.70 2.12", "Ti 4.23 6.67 2.54", "N 2.12 6.63 2.55", "N 2.12 9.60 2.74", "Ti 4.23 9.57 2.76", "Ti 2.12 1.92 3.07", "N 4.23 1.88 3.10", "N 4.23 4.90 3.75", "Ti 2.12 4.90 3.82", "N 4.23 7.94 4.16", "Ti 2.12 7.90 4.17", "Ti 4.23 0.26 4.42", "N 2.12 0.25 4.46", "N 2.12 3.15 4.89", "Ti 4.23 3.15 4.94", "Ti 4.23 6.21 5.42", "N 2.12 6.23 5.43", "N 2.12 9.17 5.82", "Ti 4.23 9.16 5.82", "Ti 2.12 1.52 6.14", "N 4.23 1.48 6.18", "Ti 2.12 4.47 6.57", "N 4.23 4.47 6.61", "N 4.23 7.51 7.11", "Ti 2.12 7.47 7.15", "Ti 2.12 10.43 7.50", "N 4.23 10.41 7.51", "N 2.12 2.74 7.83", "Ti 4.23 2.77 7.86", "Ti 4.23 5.78 8.25", "N 2.12 5.78 8.27", "Ti 4.23 8.72 8.89", "N 2.12 8.75 8.89", "N 4.23 1.09 9.18", "Ti 2.12 1.06 9.22", "Ti 2.12 4.09 9.41", "N 4.23 4.03 9.47", "N 4.23 7.15 10.16", "Ti 2.12 7.24 10.41", "Ti 2.12 10.10 10.61", "N 4.23 10.05 10.64", "N 2.12 2.41 10.79", "Ti 4.23 2.40 10.81", "Ti 4.23 5.35 10.97", "N 2.12 5.36 11.00", "Ti 4.23 8.53 12.00", "N 2.12 8.43 12.11", "N 4.23 0.83 12.29", "N 4.23 3.77 12.32", "Ti 2.12 3.81 12.32", "Ti 2.12 0.85 12.33", "N 2.12 5.28 13.65", "Ti 4.23 5.28 13.70", "Ti 2.12 9.84 13.71", "Ti 4.23 2.32 13.80", "N 2.12 2.34 13.80", "N 4.23 9.89 13.86", "N 4.23 6.98 14.64", "Ti 2.12 6.88 14.75", "Ti 2.12 3.91 15.18", "N 4.23 3.95 15.18", "N 4.23 0.98 15.37", "Ti 2.12 1.01 15.39", "Ti 4.23 8.66 15.71", "N 2.12 8.70 15.74", "N 2.12 5.68 16.39", "Ti 4.23 5.68 16.45", "N 2.12 2.64 16.79", "Ti 4.23 2.68 16.80", "Ti 2.12 10.32 17.05", "N 4.23 10.33 17.09", "N 4.23 7.43 17.52", "Ti 2.12 7.43 17.58", "Ti 2.12 4.37 18.05", "N 4.23 4.35 18.06", "N 4.23 1.41 18.45", "Ti 2.12 1.42 18.46", "Ti 4.23 9.06 18.78", "N 2.12 9.10 18.81", "Ti 4.23 6.11 19.20", "N 2.12 6.11 19.24", "N 2.12 3.07 19.74", "Ti 4.23 3.11 19.78", "Ti 4.23 0.15 20.13", "N 2.12 0.17 20.15", "N 4.23 7.84 20.47", "Ti 2.12 7.81 20.49", "Ti 2.12 4.80 20.88", "N 4.23 4.80 20.90", "Ti 2.12 1.86 21.52", "N 4.23 1.83 21.52", "N 2.12 9.49 21.81", "Ti 4.23 9.52 21.85", "Ti 4.23 6.49 22.05", "N 2.12 6.55 22.10", "N 2.12 3.43 22.80", "Ti 4.23 3.34 23.05", "Ti 4.23 0.48 23.25", "N 2.12 0.54 23.27", "N 4.23 8.17 23.42", "Ti 2.12 8.18 23.44", "Ti 2.12 5.23 23.60", "N 4.23 5.22 23.63", "Ti 2.12 2.05 24.64", "N 4.23 2.15 24.74", "N 2.12 9.75 24.92", "N 2.12 6.81 24.95", "Ti 4.23 6.77 24.95", "Ti 4.23 9.73 24.96"]}, "run_times": ["search for the boundary's low forms, on the learned potential NEP89 (in LAMMPS) and the learned potential PET-MAD, 2 runs: 404 to 490 s each on 16 vCPUs (Intel Xeon).", "r²SCAN relaxation of the bulk, in our DFT code (2 atoms): 16 s on 16 vCPUs (AMD EPYC).", "r²SCAN relaxation of one form of the boundary, with single points of it and of the perfect crystal, in our DFT code, 3 runs (108 to 116 atoms): 501 to 673 s each on 16 vCPUs (Intel Xeon 6975P-C).", "r²SCAN relaxation of one form of the boundary, with single points of it and of the perfect crystal, in our DFT code, 2 runs (224 to 228 atoms): 1,098 to 1,195 s each on 32 vCPUs (AMD EPYC 9755).", "r²SCAN single points of the bicrystal and the perfect crystal, in our DFT code, 3 runs (116 to 228 atoms): 1,381 to 2,778 s each on 32 vCPUs (Intel Xeon).", "search for the weakest cut, on the learned potential PET-MAD, 2 runs (116 to 232 atoms): 122 to 167 s each on 16 vCPUs (AMD EPYC).", "r²SCAN relaxation and single point of the cleaved cell, in our DFT code (116 atoms): 1,689 s on 32 vCPUs (Intel Xeon).", "search for the weakest cut, by annealing on broken bonds and then on the learned potential PET-MAD, 2 runs (116 to 232 atoms): 247 to 276 s each on 16 vCPUs (AMD EPYC).", "r²SCAN relaxation and single point of the cleaved cell, in our DFT code (116 atoms): 73 s on one H100.", "PBEsol relaxation of the bulk, in our DFT code (2 atoms): 14 s on 16 vCPUs (AMD EPYC).", "PBEsol single points of the bicrystal and the perfect crystal, in our DFT code (116 atoms): 988 s on 16 vCPUs (Intel Xeon).", "PBEsol single point of the cleaved cell, in our DFT code (116 atoms): 31 s on one H100.", "RPBE relaxation of the bulk, in our DFT code (2 atoms): 17 s on 16 vCPUs (AMD EPYC).", "RPBE single points of the bicrystal and the perfect crystal, in our DFT code (116 atoms): 669 s on 16 vCPUs (AMD EPYC).", "RPBE single point of the cleaved cell, in our DFT code (116 atoms): 31 s on one H100.", "search for the perfect crystal's weakest flat cut, on the learned potential PET-MAD (68 atoms): 45 s on 8 vCPUs (AMD EPYC).", "r²SCAN relaxation and single point of the cleaved cell, in our DFT code (68 atoms): 1,810 s on 16 vCPUs (Intel Xeon)."]}